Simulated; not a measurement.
{"formula": "Ti6TaIr5", "space_group": "Immm", "property": "Bader charges", "method": {"name": "r²SCAN, with Bader's analysis of the density", "program": "our DFT code", "known_error": "In our tests on over 100 crystals, our DFT code's and VASP's mean charges of an element differed by 0.01 e in the median, and by about 0.3 e at most, in perchlorates, where our DFT code's match a calculation with all the electrons."}, "notes": ["Sites are numbered by element in the order of the structure's list, and are given only where an element's atoms differ by 0.05 e or more.", "A Bader charge is not an oxidation state: in a salt it's usually smaller, and in an alloy it also counts how the atoms share the space.", "Our own script averages the atoms' charges, and gives any maximum of the density on a bond between two like atoms of a non-metal or metalloid to those atoms.", "Electrons between the atoms, as in an electride, count as an atom's unless the density has a maximum there.", "The values leave out spin–orbit coupling."], "structure": {"cell": {"a": 4.317, "b": 6.471, "c": 12.962}, "sites": [["Ti", "4g", 0, 0.2488, 0], ["Ti", "8l", 0, 0.2516, 0.3326], ["Ta", "2b", 0, 0.5, 0.5], ["Ir", "2c", 0.5, 0.5, 0], ["Ir", "4i", 0, 0, 0.172], ["Ir", "4j", 0.5, 0, 0.3358]], "relaxed_in": "r²SCAN", "starting_structure": "a guess, made by putting other elements into a known structure and scaling its cell"}, "values": {"mean_charges_e": {"Ti": 1.45, "Ta": -0.22, "Ir": -1.7}, "charges_of_unlike_sites_e": {"Ti1": 1.4, "Ti2": 1.48, "Ir1": -1.76, "Ir2": -1.85, "Ir3": -1.52}, "mean_basin_volumes_Å3": {"Ti": 9.1, "Ta": 18.1, "Ir": 21.6}}, "ground_state": {"method": "r²SCAN", "program": "our DFT code", "energy_above_hull_meV_per_atom": 19, "magnetic_order": "none"}, "run_times": {"this_property": ["Our DFT code, r²SCAN single point with Bader charges (12 atoms, 480 k-points): 67 s on 4 vCPUs (Intel Xeon)."]}}